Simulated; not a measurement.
{"property": "how strain changes a point defect's energies", "host": "wurtzite ZnO", "formula": "ZnO", "defect": "Ga on a site of Zn paired with Na on a site of Zn", "symbol": "Ga_Zn–Na_Zn", "method": "Plane-wave PAW DFT, in a supercell of 140 sites with one k-point away from Γ, Gaussian smearing of 0.01 eV and no symmetry, at 0 K and without vibrations, dispersion or spin–orbit coupling. Each charge starts from its own lowest site, structure and spin, which a search of many sites, rebonded shapes and random moves had found in r²SCAN and HSE06, without strain and with an older build. HSE06 relaxed the atoms to 0.005 eV/Å without strain, and to 0.01 at each strain of the series. DD-r²SCAN and r²SCAN each moved the atoms again, without strain. Each method has its own lattice and elastic constants, and its cutoff's middle is 510 eV in HSE06, 570 eV in DD-r²SCAN and 570 eV in r²SCAN. DD-r²SCAN is a dielectric-dependent global hybrid on r²SCAN, whose 23.1% of exact exchange is the inverse of r²SCAN's optical permittivity. Each relaxed cell was searched for lower electronic states. A strained one starts from the unstrained structure and magnetic order, so another form may come lower under strain. Dipoles come from the stress less the perfect supercell's, averaged over the defect's own symmetry.", "known_error": "Against measurements, and as a share of their mean size, HSE06 missed the volumes of 12 dopants in Si, Ge, GaAs and diamond by 20% on average, the pressure shifts of 16 levels in Si, Ge, GaAs and InP by 19%, and the traceless dipoles of 6 defects in Si and diamond by 26%, with every clear sign right. Most of those levels' shifts are largely the band's own. No other host was checked, and so no oxide or nitride.", "definitions": "Strain and stress are positive in tension. The conventional cell's a lies along x and its b in the plane of x and y, and tensors are listed as xx, yy, zz, yz, xz and xy. The elastic dipole is minus the formation energy's slope in the strain, with the atoms' chemical potentials fixed. The relaxation volume is that energy's slope in the pressure, where 1 Å³ is 6.24 meV/GPa. It's the crystal's change of volume at a fixed number of sites. An atom's listed neighbours are only its nearest, and may leave out bonds that are over about a tenth longer. Under biaxial strain the crystal is a film on the named plane with a free face, and under uniaxial stress a bar along the named direction with free sides, both by linear elasticity. Slopes are for the printed orientation under each equivalent plane or direction. The series takes at each sign the one that lowers the energy most, as if the defect could turn. The values hold only for the printed form and its copies under the host's symmetry. Any form on an unlike site or along an unlike bond (basal instead of along c, or the reverse) wasn't strained, though it can lie close in energy and have slopes of the other sign.", "notes": [], "host_crystal": {"space_group": "P6_3mc", "a_b_c_Å": {"HSE06": [3.249, 3.249, 5.221], "DD-r²SCAN": [3.226, 3.226, 5.176], "r²SCAN": [3.236, 3.236, 5.211]}, "volume_per_atom_Å3": {"HSE06": 11.94, "DD-r²SCAN": 11.66, "r²SCAN": 11.81}, "bulk_modulus_GPa": {"HSE06": 145, "DD-r²SCAN": 158, "r²SCAN": 150}, "elastic_constants_in_HSE06_GPa": {"C11": 213, "C12": 121, "C13": 105, "C33": 219, "C44": 43, "C66": 46}, "band_gap_eV": {"HSE06": 2.52, "DD-r²SCAN": 3.41, "r²SCAN": 1.26}, "gap_under_pressure_meV_per_GPa": {"HSE06": 16.1, "DD-r²SCAN": 15.4, "r²SCAN": 10.3}}, "states": [{"charge": 0, "net_spin_μB": 0, "structure_in_HSE06": {"point_group_within_0.1_Å": "1", "in_words": "One Ga has 4 O at 1.82 to 1.88 Å, and lies on a site of Zn, which in the perfect crystal has 4 neighbours at a mean 1.98 Å. One Na has 4 O at 2.17 to 2.23 Å, and lies on a site of Zn, which in the perfect crystal has 4 neighbours at a mean 1.98 Å.", "nearest_atoms_Å": ["Na 1.65 0.00 0.00", "Ga -1.65 0.00 0.00", "O -0.25 -0.97 -0.64", "O -1.63 1.78 -0.58", "O -1.63 0.01 1.88", "O -3.21 -0.87 -0.57", "O 3.43 -1.04 -0.68", "O 1.62 2.08 -0.67", "O 1.62 0.01 2.21"]}, "Bader_charges_and_volumes_in_HSE06": "Ga +1.93 e and 8.7 Å³; Na +0.86 e and 7.9 Å³; the perfect host's O -1.31 e and 13.4 Å³; the perfect host's Zn +1.31 e and 10.4 Å³", "elastic_dipole_eV": {"HSE06": [5.0, 4.0, 3.1, 0.0, 0.1, 0.1], "DD-r²SCAN": [5.1, 4.2, 3.1, 0.0, 0.1, 0.1], "r²SCAN": [5.1, 4.2, 3.1, 0.0, 0.1, 0.1]}, "relaxation_volume_Å3": {"HSE06": 4.4, "DD-r²SCAN": 4.1, "r²SCAN": 4.4}, "slopes_of_the_formation_energy": {"meV_per_%_of_biaxial_strain": {"(0 0 1)": {"HSE06": -61, "DD-r²SCAN": -61, "r²SCAN": -61}}, "meV_per_%_of_strain_under_uniaxial_stress": {"[1 0 0]": {"HSE06": -24, "DD-r²SCAN": -24, "r²SCAN": -23}, "[1 1 0]": {"HSE06": -14, "DD-r²SCAN": -14, "r²SCAN": -14}, "[0 1 0]": {"HSE06": -13, "DD-r²SCAN": -12, "r²SCAN": -12}}}}], "agreement_of_the_methods": "Each of the defect's volumes and slopes has 3 methods. Of the 5 that aren't close to zero, they agree on every sign, and their range is a median 5% of the largest size.", "series_in_HSE06": {"hydrostatic_pressure": {"volume_change_%": [-1.5, 0.0, 1.5], "pressure_GPa": [2.25, 0.0, -2.1], "band_gap_eV": [2.559, 2.524, 2.489], "charge_0": {"change_in_formation_energy_meV": [59, 0, -61], "mean_distance_from_Ga_to_its_4_nearest_O_Å": [1.856, 1.862, 1.869], "mean_distance_from_Na_to_its_4_nearest_O_Å": [2.18, 2.197, 2.214]}}, "biaxial_strain_on_(0 0 1)": {"strain_%": [-2.0, -1.0, 0.0, 1.0, 2.0], "stress_GPa": [-4.88, -2.39, 0.0, 2.27, 4.43], "volume_change_per_unit_strain": 1.04, "band_gap_eV": [2.508, 2.519, 2.524, 2.523, 2.516], "charge_0": {"change_in_formation_energy_meV": [111, 58, 0, -64, -133], "mean_distance_from_Ga_to_its_4_nearest_O_Å": [1.854, 1.858, 1.862, 1.867, 1.872], "mean_distance_from_Na_to_its_4_nearest_O_Å": [2.171, 2.184, 2.197, 2.212, 2.227]}}, "uniaxial_stress_along_[1 0 0]_unless_another_is_named": {"strain_%": [-1.0, 0.0, 1.0], "stress_GPa": [-1.33, 0.0, 1.3], "volume_change_per_unit_strain": 0.29, "band_gap_eV": [2.506, 2.524, 2.507], "charge_0": {"direction": ["[0 1 0]", null, "[1 0 0]"], "change_in_formation_energy_meV": [12, 0, -25], "mean_distance_from_Ga_to_its_4_nearest_O_Å": [1.861, 1.862, 1.863], "mean_distance_from_Na_to_its_4_nearest_O_Å": [2.194, 2.197, 2.202]}}}, "run_times": ["HSE06 relaxation and search for lower states of the perfect supercell, in the DFT code (140 atoms): 24 s on one H200.", "HSE06 relaxation and search for lower states, in the DFT code (140 atoms): 30 s on one H100.", "HSE06 relaxations and searches for lower states under strain of the perfect supercell, in the DFT code (140 atoms): 40 s on one H100.", "HSE06 relaxations and searches for lower states under strain of the perfect supercell, in the DFT code, 2 runs (140 atoms): 40 to 72 s each on one H200.", "HSE06 relaxations and searches for lower states under strain of the perfect supercell, in the DFT code (140 atoms): 3,329 s on 16 vCPUs (Intel Xeon).", "HSE06 relaxations and searches for lower states under strain, in the DFT code (140 atoms): 156 s on one H100.", "DD-r²SCAN relaxation and search for lower states of the perfect supercell, in the DFT code (140 atoms): 31 s on one H200.", "DD-r²SCAN relaxation and search for lower states, in the DFT code (140 atoms): 34 s on one H100.", "r²SCAN relaxation and search for lower states of the perfect supercell, in the DFT code (140 atoms): 112 s on 8 vCPUs (AMD EPYC).", "r²SCAN relaxation and search for lower states, in the DFT code (140 atoms): 190 s on 8 vCPUs (AMD EPYC 9755)."]}